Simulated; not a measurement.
{"formula": "In4AtBr3", "space_group": "Cmmm", "property": "band gap", "method": {"name": "HSE06, without phonons or spin–orbit coupling, but for the values that name the coupling", "program": "dft", "known_error": "We have no test against measurement on compounds of Po or At, and in our tests on 56 of Tl, Pb or Bi, HSE06 without spin–orbit coupling missed the measured gap by 0.5 eV on average, and was usually too wide."}, "notes": ["The change that spin–orbit coupling makes to the gap is from HSE06 made self-consistent with it.", "In our tests on 16 gaps under 4 eV, HSE06 with the coupling was 0.2 eV narrower than measured on average, and it can be 1 eV narrower in an ionic crystal.", "The remaining notes are on the crystal's structure and ground state.", "Nearly all the compounds of At from which the hull is built are copies of like elements' compounds, so a missing competing phase is likelier than usual.", "Spin–orbit coupling, left out unless a result names it, is strong in At. In our r²SCAN tests it raised four astatides' formation energies by 0.2 eV per At atom, lowered KAtF₄'s by as much, and narrowed the astatides' gaps by up to 0.9 eV."], "values": {"band_gap_eV": 1.26, "gap_type": "direct", "valence_top_at": "Γ", "conduction_bottom_at": "Γ", "least_direct_gap_eV": 1.26, "band_gap_with_spin_orbit_eV": 1.05, "least_direct_gap_with_spin_orbit_eV": 1.05}, "structure": {"cell": {"a": 9.301, "b": 13.334, "c": 4.769}, "sites": [["In", "4g", 0.2338, 0, 0], ["In", "4j", 0, 0.2425, 0.5], ["At", "2c", 0.5, 0, 0.5], ["Br", "2d", 0, 0, 0.5], ["Br", "4e", 0.25, 0.25, 0]], "relaxed_in": "r²SCAN+rVV10", "starting_structure": "a guess, made by putting other elements into another crystal's structure, with its cell estimated from like compounds, by learned potentials and a fit to DFT's volumes"}, "ground_state": {"method": "r²SCAN+rVV10", "program": "dft", "energy_above_hull_meV_per_atom": 79, "band_gap_eV": 0.9, "band_gap_with_spin_orbit_eV": 0.72, "magnetic_order": "none"}, "notes_on_the_results": {"notes": ["The coupling changes the ground state's gap by at most a third, and on average narrows its direct gaps by under a third of the least one, so the bands are taken not to be inverted by it."]}, "run_times": {"this_property": ["HSE06 single point (8 atoms, 54 k-points): 26 s on 16 vCPUs (Intel Xeon).", "HSE06 single point with band energies, 2 runs (8 atoms): 13 s (16 k-points, bands at 1 k-point) and 26 s (36 k-points, bands at 2 k-points) on 16 vCPUs (Intel Xeon).", "HSE06+SOC single point (8 atoms, 36 k-points): 5.2 min on 16 vCPUs (Intel Xeon).", "Together these used 1.7 vCPU-hours."]}}